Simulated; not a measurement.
{"property": "nucleation of a metal on a surface: a small cluster, flat against heaped", "metal": "Ir", "atoms": 4, "substrate": "Ru(0001)", "series": ["Ir clusters on Ru(0001), by the number of atoms", "Clusters of 4 atoms on Ru(0001), by the metal", "Clusters of 4 Ir atoms, by the substrate"], "slab": "The slab was cut from the bulk crystal, and its lowest 32 atoms are held. Its cell has 64 atoms.", "method": "Plane-wave PAW DFT, with a dipole correction, a 3×3 k-mesh and 0.15 eV of Gaussian smearing, from which the energies are extrapolated to none. r²SCAN+rVV10 (cutoff 570 eV) chose the structures. RPBE (420 eV) and PBEsol (420 eV) relaxed those again wherever they give a value, with no wider search. Each of these has its own lattice constant, with r²SCAN+rVV10's c/a. In the DFT code each final energy had a search for lower electronic states with collinear spins, which doesn't try every magnetic order. There is no spin–orbit, zero-point or thermal term, and no vibrations were calculated. The free atom is in each method's lowest state, which needn't be the real atom's.", "search": "The learned potentials PET-MAD-S v1.6.0 and PET-OMat-S v1.0.0 (with D3) relaxed 200 random, grown and altered starts, and any that split or came within 4.3 Å of its periodic image was dropped. r²SCAN+rVV10 at 450 eV on a 2×2 k-mesh shifted off Γ began to relax 15 of their low structures, and went on with 3, of which 2 had the full settings. A potential also chose some of the relaxations' steps, but every structure here ends on DFT's own forces (at most 0.06 eV/Å, or 0.08 in the other relaxed methods).", "definitions": "A cluster is heaped if an atom sits on top of others, or stands over 1.2 Å above one and clearly further from the slab, so an upright one counts. Any other is called flat, and can be tilted, puckered or even three-dimensional. Either may be a saddle. One under which a bond of the slab has parted counts apart, as reacted. Reactions, alloying and defects weren't searched for. But for their difference, the energies are of the lower of flat and heaped, and a positive binding is a gain.", "known_errors": "This method missed our own marks against measurements. In r²SCAN+rVV10, dimers' binding on metals had a median error of 47% (0.09 eV; always guessing the measured median gives 34%), too strong in 6 of 14, with the right sign in 10 of 11 changes over 0.1 eV. Lone atoms' binding, nearly all on metals, had a median error of 26% (0.53 eV; always guessing the measured median gives 15%), too strong in 21 of 26, with the right sign in 48 of 62 changes over 0.1 eV. Whether the flat cluster of six is the lower gave the observed wetting in 50 of 59 pairs, and wrongly said 'wets' in 9 and 'does not wet' in 0, while guessing that metals alone are wetted gets 50. No nitride, silica or passivated face was among these. A search of twice the effort from another seed, on 25 random pairs of this sort, ended over 0.1 eV lower for 8 of 129 structures and as much higher for 1 (by at most 1.2 eV, or 11% of that one's binding against free atoms). It found 6 forms that the first hadn't, and missed 3. With a denser mesh (and a metal one layer thicker) or a wider sheet, the binding per atom of 12 clusters of four against free atoms moved by at most 0.09 eV (2%). Heaped less flat moved by at most 0.11 eV (10% of its mean size), but for one case whose new search missed the lowest heap, by 2.0 eV.", "doubts": ["Some of these results are doubtful; see the notes after them."], "energies_eV": {"heaped less flat, for the whole cluster (positive if flat is lower)": {"r²SCAN+rVV10": 1.19, "RPBE": 0.89, "PBEsol": 1.12}, "binding per atom, against lone adatoms": {"r²SCAN+rVV10": 0.45, "RPBE": 0.35, "PBEsol": 0.5}, "binding of the last atom, against a lone adatom": {"r²SCAN+rVV10": 0.7, "RPBE": 0.51, "PBEsol": 0.81}, "energy per atom over the bulk metal": {"r²SCAN+rVV10": 0.99, "RPBE": 0.75, "PBEsol": 1.0}, "binding per atom, against free atoms": {"r²SCAN+rVV10": 6.58, "RPBE": 5.77, "PBEsol": 7.38}, "binding against two clusters, of 2 and 2 atoms": {"r²SCAN+rVV10": 0.98, "RPBE": 0.77, "PBEsol": 1.05}}, "agreement_on_the_sign": {"heaped less flat, for the whole cluster (positive if flat is lower)": "all 3 methods agree", "binding per atom, against lone adatoms": "all 3 methods agree"}, "structures_in_r²SCAN+rVV10": {"surface_cell_ang": [[10.79, 0.0], [5.39, 9.34]], "flat": {"shape": "planar", "raised_atoms": 0, "distances_between_neighbours_ang": [2.54, 2.55, 2.56, 2.63], "each_atom's_nearest_in_the_slab_ang": ["Ru 2.50, Ru 2.54, Ru 2.58", "Ru 2.48, Ru 2.50, Ru 2.58", "Ru 2.49, Ru 2.50, Ru 2.55", "Ru 2.39, Ru 2.48, Ru 2.57"], "heights_over_the_clean_slab's_highest_atom_but_H_ang": [2.02, 1.99, 1.98, 1.88], "largest_move_of_a_slab_atom_but_H_ang": 0.18, "bader_charge_e": -0.98, "atoms'_Hirshfeld_moments_muB": [0.0, 0.0, 0.0, 0.0], "moment_of_the_cell_muB": 0.0, "work_function_eV": 4.77, "binding_within_the_cluster_lifted_off_and_frozen_eV": 10.61, "binding_of_that_frozen_cluster_to_the_slab_eV": 15.73, "distance_to_its_periodic_image_ang": 5.6, "atoms_from_its_middle_ang": ["Ir 0.37 -0.54 0.05", "Ir -2.26 -0.60 0.02", "Ir -1.01 1.62 0.01", "Ir 2.90 -0.49 -0.09"], "nearest_slab_atoms_ang": ["Ru 3.03 1.08 -1.88", "Ru 1.61 -1.51 -1.94", "Ru -1.00 -1.51 -1.91", "Ru -2.45 0.97 -1.92", "Ru 0.39 0.96 -1.95", "Ru -1.02 3.29 -1.91", "Ru 4.45 -1.47 -1.89", "Ru -3.78 -1.44 -1.88"]}, "heaped": {"shape": "three-dimensional", "raised_atoms": 1, "distances_between_neighbours_ang": [2.47, 2.47, 2.47, 2.69, 2.69, 2.69], "each_atom's_nearest_in_the_slab_ang": ["Ru 2.48, Ru 2.48, Ru 2.53", "Ru 2.48, Ru 2.48, Ru 2.53", "Ru 2.48, Ru 2.48, Ru 2.53", "Ru 3.92"], "heights_over_the_clean_slab's_highest_atom_but_H_ang": [1.92, 1.92, 1.92, 3.84], "largest_move_of_a_slab_atom_but_H_ang": 0.1, "bader_charge_e": -0.7, "atoms'_Hirshfeld_moments_muB": [0.0, 0.0, 0.0, 0.0], "moment_of_the_cell_muB": 0.0, "work_function_eV": 4.7, "binding_within_the_cluster_lifted_off_and_frozen_eV": 11.62, "binding_of_that_frozen_cluster_to_the_slab_eV": 13.52, "distance_to_its_periodic_image_ang": 8.1, "atoms_from_its_middle_ang": ["Ir -1.34 0.78 -0.48", "Ir 1.34 0.78 -0.48", "Ir 0.00 -1.55 -0.48", "Ir 0.00 0.00 1.44"], "nearest_slab_atoms_ang": ["Ru -2.77 -0.02 -2.34", "Ru -1.41 -2.39 -2.34", "Ru 2.78 -0.02 -2.34", "Ru 1.41 -2.39 -2.34", "Ru 1.37 2.42 -2.34", "Ru -1.36 2.42 -2.34", "Ru 0.00 0.00 -2.48"]}}, "lone_adatom": {"binding_against_the_free_atom_eV": {"r²SCAN+rVV10": 6.13, "RPBE": 5.43, "PBEsol": 6.87}, "in_r²SCAN+rVV10": {"each_atom's_nearest_in_the_slab_ang": ["Ru 2.41, Ru 2.41, Ru 2.41"], "heights_over_the_clean_slab's_highest_atom_but_H_ang": [1.76], "largest_move_of_a_slab_atom_but_H_ang": 0.17, "bader_charge_e": -0.35, "atoms'_Hirshfeld_moments_muB": [0.0], "moment_of_the_cell_muB": 0.0, "work_function_eV": 4.85}}, "free_atom's_unpaired_electrons": {"r²SCAN+rVV10": 3.0, "RPBE": 3.0, "PBEsol": 3.0}, "bulk_metal_cohesive_energy_eV": {"r²SCAN+rVV10": 7.58, "RPBE": 6.53, "PBEsol": 8.38}, "clean_slab_in_r²SCAN+rVV10": {"work_function_eV": 5.15}, "other_runs": "Those of the lone adatom, the clean slab and the other references are in this pair's record of two atoms, and each smaller cluster's in its own.", "notes_on_the_results": {"doubts": ["With 4 Ir a learned potential gave a lower structure that came too near its periodic image, such as an endless chain, so a larger cell may hold a lower and longer shape."]}, "run_times": ["search for a cluster's structures on the learned potential PET-MAD-S v1.6.0 (68 atoms): 355 s on 8 vCPUs (AMD EPYC).", "search for a cluster's structures on the learned potential PET-OMat-S v1.0.0 (68 atoms): 156 s on 8 vCPUs (Intel Xeon).", "r²SCAN+rVV10 points of a first look at a cluster (first steps chosen on PET-MAD-S v1.6.0, corrected to them), in the DFT code, 9 runs (68 atoms): 265 to 673 s each on 8 vCPUs (AMD EPYC).", "r²SCAN+rVV10 points of a first look at a cluster (first steps chosen on PET-OMat-S v1.0.0, corrected to them), in the DFT code, 6 runs (68 atoms): 337 to 661 s each on 8 vCPUs (AMD EPYC, Intel Xeon).", "r²SCAN+rVV10 points that relax a cluster, with the search for lower states (first steps chosen on PET-OMat-S v1.0.0, corrected to them), in the DFT code (68 atoms): 2,511 s on 16 vCPUs (AMD EPYC).", "r²SCAN+rVV10 points that relax a cluster, with the search for lower states (first steps chosen on PET-MAD-S v1.6.0, corrected to them), in the DFT code (68 atoms): 1,923 s on 16 vCPUs (AMD EPYC).", "RPBE points that relax a cluster, with the search for lower states (first steps chosen on PET-OMat-S v1.0.0, corrected to them), in the DFT code (68 atoms): 252 s on 16 vCPUs (AMD EPYC).", "PBEsol points that relax a cluster, with the search for lower states (first steps chosen on PET-OMat-S v1.0.0, corrected to them), in the DFT code (68 atoms): 401 s on 16 vCPUs (AMD EPYC).", "r²SCAN+rVV10 single points of a cluster lifted off its slab, with the search for lower states, in the DFT code, 2 runs (4 atoms): 460 to 526 s each on 8 vCPUs (AMD EPYC).", "RPBE points that relax a cluster, with the search for lower states (first steps chosen on PET-MAD-S v1.6.0, corrected to them), in the DFT code (68 atoms): 291 s on 16 vCPUs (AMD EPYC).", "PBEsol points that relax a cluster, with the search for lower states (first steps chosen on PET-MAD-S v1.6.0, corrected to them), in the DFT code (68 atoms): 384 s on 16 vCPUs (AMD EPYC)."]}